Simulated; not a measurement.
{"series": "Adsorption of MgCp2 on the hydroxylated (100) faces of Si and Ge", "what_changes": "the share of Ge", "about": "These values are gathered from the members' own records, and the series may have further members that aren't given here. A pair of members is compared in the methods that have both. The methods disagree on it if two put it in opposite orders, each by more than any stated margin, and it's otherwise too close to tell if one is within that margin. Signs are counted likewise. A percentage is null where the mean size is within the margin. Agreement between methods doesn't show that they're right.", "quantities": [{"quantity": "adsorption energy, in eV", "methods_and_checks": ["Plane-wave PAW DFT, with one adsorbate in a periodic slab's cell. A learned potential proposed the poses, r²SCAN+rVV10 relaxed the best, and the other functionals took its lowest structure, which they relaxed again on metals and left as it was elsewhere, so another form may be lower in them. Each value is for the lowest structure found in which the adsorbate stays whole, counted from the clean slab and the free adsorbate, and is negative for binding. A member that reacted in every start, or in effect in its lowest structure, is missing. Reactions weren't searched for and no barrier was calculated, so a member with no remark on a lower product may be only metastable too. Members can also differ in their cell, as each one's coverage shows, and unlike surfaces in their slab's thickness and in how fully they're ended."], "members": [{"member": "Si(100)-(2×1), with one OH and one H on each dimer, and every OH on the same side of the row", "note": "0.8 per nm²; Mg bonded to the surface's O at 2.21 Å; counted from a metastable form of the clean slab; its class is unchecked against measurements", "r²SCAN+rVV10": -0.69, "rev-vdW-DF2": -0.62, "RPBE-D3": -0.54, "HSE06-D3": -0.7, "ωB97M-V": -0.74}, {"member": "Si₀.₅Ge₀.₅(100), with OH on each dimer's Si and H on its Ge, on alternate sides of the row", "note": "0.8 per nm²; Mg bonded to the surface's O at 2.19 Å; its class is unchecked against measurements", "r²SCAN+rVV10": -0.86, "rev-vdW-DF2": -0.74, "RPBE-D3": -0.75, "HSE06-D3": -0.92, "ωB97M-V": -0.95}, {"member": "Ge(100)-(2×1), with one OH and one H on each dimer, and every OH on the same side of the row", "note": "0.8 per nm²; Mg bonded to the surface's O at 2.05 Å, with 3 Mg–C bonds much stretched, reaching below the outermost atoms; its class is unchecked against measurements; its own record has a doubt", "r²SCAN+rVV10": -1.01, "rev-vdW-DF2": -0.93, "RPBE-D3": -0.9, "HSE06-D3": -1.12, "ωB97M-V": -1.11}], "agreement": {"margin": 0.05, "all methods": {"on_each_member's_sign": {"agree": 3, "disagree": 0}, "on_each_pair's_order": {"agree": 3, "disagree": 0}}, "rev-vdW-DF2 against r²SCAN+rVV10": {"on_each_member's_sign": {"agree": 3, "disagree": 0}, "on_each_pair's_order": {"agree": 3, "disagree": 0}, "mean_difference": 0.09, "mean_absolute_difference_as_percent_of_the_mean_size": 10.5, "mean_absolute_difference_in_changes_between_members_as_percent_of_their_mean_size": 15.6}, "RPBE-D3 against r²SCAN+rVV10": {"on_each_member's_sign": {"agree": 3, "disagree": 0}, "on_each_pair's_order": {"agree": 3, "disagree": 0}, "mean_difference": 0.123, "mean_absolute_difference_as_percent_of_the_mean_size": 14.5, "mean_absolute_difference_in_changes_between_members_as_percent_of_their_mean_size": 12.5}, "HSE06-D3 against r²SCAN+rVV10": {"on_each_member's_sign": {"agree": 3, "disagree": 0}, "on_each_pair's_order": {"agree": 3, "disagree": 0}, "mean_difference": -0.06, "mean_absolute_difference_as_percent_of_the_mean_size": 7.0, "mean_absolute_difference_in_changes_between_members_as_percent_of_their_mean_size": 31.3}, "ωB97M-V against r²SCAN+rVV10": {"on_each_member's_sign": {"agree": 3, "disagree": 0}, "on_each_pair's_order": {"agree": 3, "disagree": 0}, "mean_difference": -0.08, "mean_absolute_difference_as_percent_of_the_mean_size": 9.4, "mean_absolute_difference_in_changes_between_members_as_percent_of_their_mean_size": 15.6}}}]}